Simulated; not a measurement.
{"reaction": "OsO4 + Si2H6 → OsO3(SiH3O)(SiH3)", "what": "Addition in the gas: the Si–SiH3 bond of Si2H6 adds across Os=O, with SiH3 going to Os.", "about": "One reaction of two uncharged molecules in the gas. The first is a precursor for atomic layer or chemical vapour deposition, a fragment of one or the product of its earlier exchanges, and the other a co-reactant, etchant, by-product or radical that it may meet. Such reactions run where doses overlap, and are only analogues of those on a surface. The reaction was listed by rule, so the same pair may react faster in another way, and its molecules may never have been made. Each is taken as a monomer, though some, such as BH3 and many of Al's, dimerise. Formulas show which atoms are joined, and no multiple bonds.", "method": {"program": "PySCF 2.15.1, in Gaussian basis sets with density fitting. Elements beyond Kr have scalar-relativistic core potentials, and lighter ones no relativity.", "search": "The learned potential OrbMol-v2 searched each molecule's shapes, conformers and spins. It sought the path from random guesses with the bonds half made, and by drawing the free molecules together, and followed each saddle down on both sides. Isomers of one complex are taken to interconvert freely.", "structures": "The lowest few forms of each molecule and the lowest path's saddles were relaxed in ωB97X-D3(BJ), in def2-TZVP with def2-SVP on C and H. So were that path's intermediates, and the reactants' complex and the deepest one where the potential binds them by over 34 kJ/mol, in one whole spin. That functional also gave the harmonic vibrations (by finite differences), the dipoles, the Mayer bond orders and the Hirshfeld charges, whose free atoms are spherical, spin-restricted Hartree–Fock ones."}, "no_result": "No minimum was found in which OsO3(SiH3O)(SiH3) stays as it's written. In ωB97X-D3(BJ) its one start relaxed to a form in which a new O–Si bond has formed. So no path was sought.", "run_times": ["search over shapes, conformers and spins, with the learned potential OrbMol-v2, 3 runs (5 to 13 atoms): 16 to 38 s each on 4 vCPUs (AMD EPYC, Intel Xeon).", "ωB97X-D3(BJ) relaxations and vibrations, and single points in four functionals, in PySCF, 3 runs (5 to 13 atoms): 267 to 1,652 s each on 8 vCPUs (AMD EPYC, Intel Xeon).", "ωB97X-D3(BJ) relaxations and vibrations, and single points in four functionals, in PySCF (8 atoms): 60 s on 4 vCPUs (AMD EPYC)."]}